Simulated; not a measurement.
{"material": "P2₁2₁2₁ GeF₂(100) on P4₂/nmc ZrO₂(001)", "family": "junctions of semiconductors and insulators", "design": {"substrate": "ZrO2 P4_2/nmc", "film": "GeF2", "fit": 1}, "method": "One abrupt interface between two stoichiometric slabs in vacuum, at 0 K, with the film strained to the substrate. Indices are on the axes of each space group's standard setting. Each crystal was relaxed beforehand in r²SCAN+rVV10 in VASP. The learned potential PET-MAD ranked its faces and endings, and with D3 chose the arrangement, and but for magnetic metals and some other magnets set the film's thinning and inner displacements and each slab's far face, which DFT holds as they are. r²SCAN+rVV10 in our DFT code (PAW, 480 eV, dipole correction) relaxed up to 6 Å on each side of the interface, and the same atoms of each slab alone, for up to three pairs of endings. The values are those of the pair with the highest work of separation less the cost of its two cuts, which is the potential's less what the bare slabs gain in DFT. Band edges are those of the unstrained bulk crystals in HSE06, plus any spin–orbit shift from r²SCAN in VASP, lined up by the atoms' potentials in each slab's middle, and followed to the interface along any field there.", "check_against_measurements": {"summary": "The valence offsets were compared with published measurements on 103 pairs, whatever face was measured, and the conduction offsets on 40, many of them derived from measured gaps. They were 0.91 and 0.93 eV off (root mean square). Half of the valence offsets were within 0.38 eV, but 19 missed by over 1 eV, and the worst by 3.9 eV. Sorted afterwards, those with a face that is said to be made neutral by a partly filled plane, or with a warning of a field, did no better than predicting no change, and those with a gap of over 6 eV were about 1.2 eV off. The work and the dipole are unchecked. About a fifth of the library was added after this comparison: most of its magnets, ordered alloys and semimetals, every crystal of over 24 atoms, and those with Pr, Nd or a noble gas.", "properties": {"valence offset": {"bar": "missed, with a mean error in a change of 0.92 eV, against a bar of 0.35 and 1.76 for predicting no change", "least_change_taken_as_resolved": "0.95 eV"}, "conduction offset": {"bar": "missed, with a mean error in a change of 0.70 eV, against a bar of 0.35 and 1.42 for predicting no change", "least_change_taken_as_resolved": "0.95 eV"}}}, "warnings": ["Nothing tests how far the two crystals would react in time, or whether this interface could be grown. Other faces, endings or oxygen contents can give very different values."], "caution": "Some of these results are doubtful; see the notes after them.", "substrate": {"formula": "ZrO2", "space_group": "P4_2/nmc", "lattice_lengths_A": [3.596, 3.596, 5.201], "face": "(001)", "cells_in_the_ending": 1, "outer_planes_before_relaxing": "O, Zr at 1.0 Å, O at 2.1 Å, O at 2.6 Å", "on_the_relaxed_bare_face": "each element's outermost atom lies at a depth of 0.0 Å for O and 0.9 Å for Zr", "hse06_gap_eV": 5.69, "r2scan_rvv10_gap_without_spin_orbit_coupling_eV": 4.58, "spin_orbit_coupling_included": true, "bare_ionisation_energy_eV": 8.9, "bare_electron_affinity_eV": 3.2}, "film": {"formula": "GeF2", "space_group": "P2_12_12_1", "lattice_lengths_A": [4.41, 5.09, 7.952], "face": "(100)", "cells_in_the_ending": 1, "outer_planes_before_relaxing": "Ge, F₂ at 0.9 Å, F₂ at 1.4 Å, Ge₂ at 2.2 Å", "on_the_relaxed_bare_face": "each element's outermost atom lies at a depth of 0.0 Å for Ge and 0.5 Å for F", "note": "The lattice lengths are the unstrained crystal's, and the bare levels the strained film's.", "hse06_gap_eV": 5.14, "r2scan_rvv10_gap_without_spin_orbit_coupling_eV": 4.42, "spin_orbit_coupling_included": true, "bare_ionisation_energy_eV": 6.91, "bare_electron_affinity_eV": 1.76}, "fit": "2 cells of GeF₂(100) on 6 of ZrO₂(001), with [010] along [110], in 77.6 Å² and 234 atoms; the film is strained by −0.1% and −4.1% in the plane and +2.1% along its normal", "values": {"valence_offset_eV": 2.3, "conduction_offset_eV": 1.75, "work_of_separation_J_per_m2": 1.13, "shortest_distance_across_A": 1.89, "interface_dipole_eV": 0.31, "alignment": "staggered (type II), with the lower conduction edge in ZrO₂ and the higher valence edge in GeF₂"}, "standard_errors": {}, "definitions": {"valence_offset_eV": "The film's valence edge less the substrate's.", "conduction_offset_eV": "The film's conduction edge less the substrate's.", "work_of_separation_J_per_m2": "The energy to part the interface into two relaxed slabs, with the film still strained.", "shortest_distance_across_A": "The shortest distance between an atom of the substrate and one of the film.", "interface_dipole_eV": "How far joining raises the film's levels against the substrate's, from where a common vacuum level puts them."}, "search": ["the learned potential PET-MAD, with D3's dispersion, relaxed 32 placings, and has a work of separation of 0.92 J/m² for this one", "ZrO₂ ends, before relaxing and in one cell of its face, in O, Zr at 1.0 Å, O at 2.1 Å, O at 2.6 Å", "GeF₂ ends, before relaxing and in one cell of its face, in Ge, F₂ at 0.9 Å, F₂ at 1.4 Å, Ge₂ at 2.2 Å", "GeF₂ is chiral, and the search may have laid it in either hand"], "other_endings": [], "bonding": "shortest distance across 1.89 Å (Ge–O, the film's atom first); contacts within 1.17 times their covalent radii and 0.7 Å of both atoms' shortest: Ge–O 5.2 per nm² at 1.89–1.97 Å, F–Zr 11.6 per nm² at 2.21–2.69 Å", "structure": {"cell_A": [[3.596, 3.596, 0.0], [-10.788, 10.788, 0.0], [0.0, 0.0, 53.76]], "symbols": "O Zr O O Zr O O Zr O O Zr O O Zr O O Zr O O Zr O O Zr O O Zr O O Zr O O Zr O O Zr O O Zr O O Zr O O Zr O O Zr O O Zr O O Zr O O Zr O O Zr O O Zr O O Zr O O Zr O O Zr O O Zr O O Zr O O Zr O O Zr O O Zr O O Zr O O Zr O O Zr O O Zr O O Zr O O Zr O O Zr O O Zr O O Zr O O Zr O O Zr O O Zr O O Zr O Ge F F F F Ge Ge F F F F Ge Ge F F F F Ge Ge F F F F Ge Ge F F F F Ge Ge F F F F Ge Ge F F F F Ge Ge F F F F Ge Ge F F F F Ge Ge F F F F Ge Ge F F F F Ge Ge F F F F Ge Ge F F F F Ge Ge F F F F Ge Ge F F F F Ge Ge F F F F Ge Ge F F F F Ge Ge F F F F Ge", "substrate_atoms": 126, "positions_from_the_learned_potential_A": [[-5.41, 7.2, 6.83], [-5.41, 9.0, 7.78], [-7.21, 9.0, 8.72], [-5.41, 7.2, 9.45], [-3.61, 10.79, 10.42], [-7.2, 8.99, 11.43], [-5.4, 7.19, 12.03], [-5.39, 8.99, 13.04], [-7.19, 8.99, 14.08], [-5.39, 7.19, 14.6], [-7.19, 7.19, 15.64], [-7.19, 8.99, 16.68], [-5.39, 7.19, 17.2], [-5.39, 8.99, 18.24], [-7.2, 9.01, 19.28], [-5.4, 7.2, 19.85], [-7.19, 7.23, 20.83], [-7.21, 9.01, 21.89], [-5.4, 7.29, 22.52], [-5.52, 9.02, 23.55], [-7.27, 9.28, 24.46], [-5.41, 10.8, 6.83], [-5.41, 12.59, 7.78], [-7.21, 12.6, 8.72], [-5.41, 10.8, 9.45], [-7.21, 10.79, 10.42], [-7.2, 12.59, 11.43], [-5.4, 10.79, 12.03], [-5.39, 12.59, 13.04], [-7.19, 12.59, 14.08], [-5.39, 10.79, 14.6], [-7.19, 10.79, 15.64], [-7.19, 12.59, 16.68], [-5.39, 10.79, 17.2], [-5.39, 12.59, 18.24], [-7.19, 12.62, 19.27], [-5.4, 10.81, 19.87], [-7.2, 10.83, 20.89], [-7.13, 12.65, 21.86], [-5.41, 10.79, 22.57], [-9.0, 9.0, 23.47], [-7.25, 13.01, 24.36], [-1.82, 3.6, 6.83], [-1.81, 5.4, 7.78], [-3.61, 5.4, 8.72], [-1.81, 3.6, 9.45], [-0.02, 7.19, 10.42], [-3.6, 5.4, 11.43], [-1.8, 3.6, 12.03], [-1.8, 5.39, 13.04], [-3.6, 5.39, 14.08], [-1.8, 3.6, 14.6], [-3.6, 3.6, 15.64], [-3.6, 5.39, 16.68], [-1.8, 3.6, 17.2], [-1.8, 5.39, 18.24], [-3.59, 5.41, 19.27], [-1.8, 3.6, 19.84], [0.02, 7.13, 20.83], [-3.74, 5.35, 21.83], [-1.95, 3.48, 22.52], [-2.01, 5.29, 23.49], [-3.77, 5.48, 24.48], [-1.82, 7.2, 6.83], [-1.81, 9.0, 7.78], [-3.61, 9.0, 8.72], [-1.81, 7.2, 9.45], [-3.61, 7.19, 10.42], [-3.6, 8.99, 11.43], [-1.8, 7.19, 12.03], [-1.8, 8.99, 13.04], [-3.6, 8.99, 14.08], [-1.8, 7.19, 14.6], [-3.6, 7.19, 15.64], [-3.6, 8.99, 16.68], [-1.8, 7.19, 17.2], [-1.8, 8.99, 18.24], [-3.6, 8.99, 19.27], [-1.8, 7.2, 19.87], [-3.59, 7.23, 20.86], [-3.57, 9.04, 21.82], [-2.0, 7.14, 22.59], [-5.38, 5.42, 23.32], [-3.53, 9.13, 24.45], [-9.01, 10.8, 6.83], [1.78, 1.8, 7.78], [-0.02, 1.81, 8.72], [-9.01, 10.8, 9.45], [3.58, 3.6, 10.42], [-0.01, 1.8, 11.43], [-8.99, 10.79, 12.03], [1.8, 1.8, 13.04], [-0.0, 1.8, 14.08], [-8.99, 10.79, 14.6], [0.0, 0.0, 15.64], [-0.0, 1.8, 16.68], [-8.99, 10.79, 17.2], [1.8, 1.8, 18.24], [-0.0, 1.83, 19.27], [-8.98, 10.83, 19.89], [-0.02, 0.03, 20.84], [0.15, 1.82, 21.83], [-8.88, 10.86, 22.63], [1.61, 1.9, 23.43], [-0.15, 1.41, 24.43], [1.78, 3.6, 6.83], [1.78, 5.4, 7.78], [-0.02, 5.4, 8.72], [1.78, 3.6, 9.45], [-0.02, 3.6, 10.42], [-0.01, 5.4, 11.43], [1.8, 3.6, 12.03], [1.8, 5.39, 13.04], [-0.0, 5.39, 14.08], [1.8, 3.6, 14.6], [-0.0, 3.6, 15.64], [-0.0, 5.39, 16.68], [1.8, 3.6, 17.2], [1.8, 5.39, 18.24], [0.0, 5.41, 19.3], [1.81, 3.63, 19.81], [0.03, 3.6, 20.82], [-0.17, 5.36, 21.89], [1.72, 3.7, 22.43], [1.42, 5.38, 23.63], [-0.34, 5.52, 24.5], [-0.92, 2.92, 46.93], [-1.11, 1.13, 46.43], [-2.74, 7.45, 45.89], [-2.25, 3.41, 45.8], [0.33, 3.25, 45.49], [-0.6, 6.11, 44.59], [2.2, 3.34, 44.77], [-0.67, 7.86, 43.94], [1.19, 1.56, 43.49], [0.64, 5.69, 43.27], [-1.99, 5.63, 43.09], [-1.06, 2.89, 42.22], [-3.7, 5.69, 42.28], [-0.98, 1.18, 41.49], [-2.72, 7.49, 41.21], [-2.24, 3.38, 40.87], [0.43, 3.37, 40.67], [-0.5, 6.02, 39.93], [2.13, 3.27, 39.88], [-0.55, 7.7, 39.09], [1.22, 1.3, 39.06], [0.72, 5.52, 38.61], [-1.95, 5.54, 38.4], [-1.04, 2.87, 37.69], [-3.67, 5.62, 37.63], [-0.99, 1.21, 36.84], [-2.77, 7.57, 36.79], [-2.24, 3.38, 36.37], [0.43, 3.37, 36.16], [-0.5, 6.02, 35.43], [2.13, 3.27, 35.37], [-0.55, 7.7, 34.59], [1.22, 1.3, 34.56], [0.72, 5.52, 34.11], [-1.95, 5.54, 33.9], [-1.04, 2.87, 33.19], [-3.67, 5.62, 33.13], [-0.99, 1.21, 32.34], [-2.83, 7.63, 32.34], [-2.2, 3.47, 31.97], [0.44, 3.34, 31.59], [-0.58, 5.88, 29.29], [2.09, 3.53, 30.81], [-0.86, 7.35, 30.23], [0.52, 1.53, 28.67], [-3.15, 3.37, 27.95], [-2.25, 6.15, 28.35], [-1.35, 3.25, 27.06], [-4.37, 5.98, 28.6], [1.82, 5.13, 26.9], [-4.68, 7.73, 28.11], [-1.91, 3.47, 25.17], [1.44, 3.51, 24.96], [3.32, 3.51, 25.72], [-6.31, 8.32, 46.93], [-6.5, 6.52, 46.43], [-8.13, 12.84, 45.89], [-7.65, 8.81, 45.8], [-5.06, 8.64, 45.49], [-6.0, 11.5, 44.59], [-3.19, 8.74, 44.77], [-6.07, 13.25, 43.94], [-4.21, 6.96, 43.49], [-4.75, 11.08, 43.27], [-7.39, 11.03, 43.09], [-6.45, 8.29, 42.22], [-9.1, 11.08, 42.28], [-6.38, 6.57, 41.49], [-8.12, 12.88, 41.21], [-7.63, 8.78, 40.87], [-4.97, 8.76, 40.67], [-5.89, 11.42, 39.93], [-3.27, 8.66, 39.88], [-5.95, 13.09, 39.09], [-4.17, 6.7, 39.06], [-4.68, 10.92, 38.61], [-7.35, 10.93, 38.4], [-6.43, 8.27, 37.69], [-9.06, 11.02, 37.63], [-6.38, 6.6, 36.84], [-8.16, 12.96, 36.79], [-7.63, 8.78, 36.37], [-4.97, 8.76, 36.16], [-5.89, 11.42, 35.43], [-3.27, 8.66, 35.37], [-5.95, 13.09, 34.59], [-4.17, 6.7, 34.56], [-4.68, 10.92, 34.11], [-7.35, 10.93, 33.9], [-6.43, 8.27, 33.19], [-9.06, 11.02, 33.13], [-6.38, 6.6, 32.34], [-8.06, 12.95, 31.89], [-7.66, 8.88, 32.02], [-5.02, 8.81, 31.57], [-6.14, 11.67, 30.18], [-3.29, 8.71, 30.95], [-9.36, 9.84, 30.16], [-4.03, 6.54, 30.28], [-5.33, 11.4, 28.37], [-7.74, 12.13, 29.14], [-7.7, 8.17, 26.78], [-9.07, 11.21, 27.96], [-3.8, 9.85, 26.93], [-8.72, 12.39, 26.55], [-5.42, 11.3, 25.46], [-5.31, 7.79, 25.43], [-3.48, 8.12, 26.04]], "relaxed_positions_A": [[-5.41, 7.2, 6.83], [-5.41, 9.0, 7.78], [-7.21, 9.0, 8.72], [-5.41, 7.2, 9.45], [-3.61, 10.79, 10.42], [-7.2, 8.99, 11.43], [-5.4, 7.19, 12.03], [-5.39, 8.99, 13.04], [-7.19, 8.99, 14.08], [-5.39, 7.19, 14.6], [-7.19, 7.19, 15.64], [-7.19, 8.99, 16.68], [-5.39, 7.19, 17.2], [-5.39, 8.99, 18.24], [-7.2, 8.97, 19.28], [-5.41, 7.19, 19.85], [-7.21, 7.21, 20.84], [-7.38, 8.95, 21.87], [-5.28, 7.32, 22.52], [-5.27, 9.0, 23.63], [-7.15, 8.8, 24.44], [-5.41, 10.8, 6.83], [-5.41, 12.59, 7.78], [-7.21, 12.6, 8.72], [-5.41, 10.8, 9.45], [-7.21, 10.79, 10.42], [-7.2, 12.59, 11.43], [-5.4, 10.79, 12.03], [-5.39, 12.59, 13.04], [-7.19, 12.59, 14.08], [-5.39, 10.79, 14.6], [-7.19, 10.79, 15.64], [-7.19, 12.59, 16.68], [-5.39, 10.79, 17.2], [-5.39, 12.59, 18.24], [-7.2, 12.57, 19.25], [-5.4, 10.75, 19.84], [-7.22, 10.73, 20.87], [-6.99, 12.55, 21.79], [-5.47, 10.68, 22.56], [-9.09, 9.0, 23.4], [-7.41, 12.83, 24.3], [-1.82, 3.6, 6.83], [-1.81, 5.4, 7.78], [-3.61, 5.4, 8.72], [-1.81, 3.6, 9.45], [-0.02, 7.19, 10.42], [-3.6, 5.4, 11.43], [-1.8, 3.6, 12.03], [-1.8, 5.39, 13.04], [-3.6, 5.39, 14.08], [-1.8, 3.6, 14.6], [-3.6, 3.6, 15.64], [-3.6, 5.39, 16.68], [-1.8, 3.6, 17.2], [-1.8, 5.39, 18.24], [-3.59, 5.45, 19.24], [-1.82, 3.55, 19.84], [0.01, 7.03, 20.87], [-3.67, 5.33, 21.78], [-2.04, 3.4, 22.53], [-1.99, 5.23, 23.47], [-3.71, 5.5, 24.45], [-1.82, 7.2, 6.83], [-1.81, 9.0, 7.78], [-3.61, 9.0, 8.72], [-1.81, 7.2, 9.45], [-3.61, 7.19, 10.42], [-3.6, 8.99, 11.43], [-1.8, 7.19, 12.03], [-1.8, 8.99, 13.04], [-3.6, 8.99, 14.08], [-1.8, 7.19, 14.6], [-3.6, 7.19, 15.64], [-3.6, 8.99, 16.68], [-1.8, 7.19, 17.2], [-1.8, 8.99, 18.24], [-3.6, 8.94, 19.26], [-1.77, 7.19, 19.84], [-3.58, 7.2, 20.83], [-3.47, 9.04, 21.83], [-1.88, 7.09, 22.53], [-5.28, 5.4, 23.26], [-3.35, 9.17, 24.43], [-9.01, 10.8, 6.83], [1.78, 1.8, 7.78], [-0.02, 1.81, 8.72], [-9.01, 10.8, 9.45], [3.58, 3.6, 10.42], [-0.01, 1.8, 11.43], [-8.99, 10.79, 12.03], [1.8, 1.8, 13.04], [0.0, 1.8, 14.08], [-8.99, 10.79, 14.6], [0.0, 0.0, 15.64], [0.0, 1.8, 16.68], [-8.99, 10.79, 17.2], [1.8, 1.8, 18.24], [-0.01, 1.76, 19.29], [-8.99, 10.77, 19.8], [0.02, -0.06, 20.83], [-0.14, 1.68, 21.92], [-8.97, 10.84, 22.4], [1.45, 1.69, 23.57], [-0.32, 1.21, 24.53], [1.78, 3.6, 6.83], [1.78, 5.4, 7.78], [-0.02, 5.4, 8.72], [1.78, 3.6, 9.45], [-0.02, 3.6, 10.42], [-0.01, 5.4, 11.43], [1.8, 3.6, 12.03], [1.8, 5.39, 13.04], [0.0, 5.39, 14.08], [1.8, 3.6, 14.6], [0.0, 3.6, 15.64], [0.0, 5.39, 16.68], [1.8, 3.6, 17.2], [1.8, 5.39, 18.24], [0.0, 5.36, 19.28], [1.79, 3.53, 19.84], [0.01, 3.45, 20.87], [-0.18, 5.23, 21.87], [1.58, 3.45, 22.49], [1.41, 5.23, 23.59], [-0.32, 5.38, 24.49], [-0.83, 3.41, 46.78], [-1.03, 1.62, 46.28], [-2.66, 7.94, 45.74], [-2.17, 3.9, 45.65], [0.42, 3.74, 45.34], [-0.52, 6.6, 44.44], [2.28, 3.84, 44.62], [-0.59, 8.35, 43.79], [1.27, 2.06, 43.34], [0.73, 6.18, 43.13], [-1.91, 6.12, 42.95], [-0.98, 3.38, 42.08], [-3.62, 6.18, 42.13], [-0.9, 1.67, 41.34], [-2.64, 7.98, 41.06], [-2.16, 3.87, 40.72], [0.51, 3.86, 40.52], [-0.42, 6.51, 39.78], [2.21, 3.76, 39.73], [-0.47, 8.19, 38.95], [1.3, 1.79, 38.91], [0.8, 6.01, 38.46], [-1.87, 6.03, 38.25], [-0.95, 3.37, 37.54], [-3.58, 6.11, 37.49], [-0.9, 1.7, 36.69], [-2.68, 8.06, 36.64], [-2.16, 3.87, 36.22], [0.51, 3.86, 36.02], [-0.42, 6.51, 35.28], [2.21, 3.76, 35.23], [-0.47, 8.19, 34.45], [1.3, 1.79, 34.41], [0.8, 6.01, 33.96], [-1.87, 6.03, 33.75], [-0.95, 3.37, 33.04], [-3.58, 6.11, 32.98], [-0.9, 1.7, 32.19], [-2.78, 8.11, 32.26], [-2.1, 3.96, 31.79], [0.53, 3.9, 31.39], [-0.59, 6.09, 29.22], [2.23, 3.95, 30.72], [-0.78, 7.71, 29.93], [1.42, 2.03, 29.42], [-3.37, 3.39, 27.58], [-2.34, 6.22, 28.38], [-1.49, 3.46, 26.99], [-4.39, 6.36, 28.6], [2.11, 5.28, 27.1], [-4.31, 8.18, 28.1], [-1.95, 3.37, 25.11], [1.27, 3.29, 25.08], [3.29, 3.31, 25.74], [-6.23, 8.81, 46.78], [-6.42, 7.01, 46.28], [-8.05, 13.33, 45.74], [-7.56, 9.3, 45.65], [-4.98, 9.13, 45.34], [-5.91, 11.99, 44.44], [-3.11, 9.23, 44.62], [-5.99, 13.74, 43.79], [-4.12, 7.45, 43.34], [-4.67, 11.57, 43.13], [-7.3, 11.52, 42.95], [-6.37, 8.78, 42.08], [-9.01, 11.57, 42.13], [-6.29, 7.06, 41.34], [-8.03, 13.37, 41.06], [-7.55, 9.27, 40.72], [-4.88, 9.25, 40.52], [-5.81, 11.91, 39.78], [-3.18, 9.15, 39.73], [-5.86, 13.58, 38.95], [-4.09, 7.19, 38.91], [-4.59, 11.41, 38.46], [-7.26, 11.42, 38.25], [-6.35, 8.76, 37.54], [-8.98, 11.51, 37.49], [-6.3, 7.09, 36.69], [-8.08, 13.45, 36.64], [-7.55, 9.27, 36.22], [-4.88, 9.25, 36.02], [-5.81, 11.91, 35.28], [-3.18, 9.15, 35.23], [-5.86, 13.58, 34.45], [-4.09, 7.19, 34.41], [-4.59, 11.41, 33.96], [-7.26, 11.42, 33.75], [-6.35, 8.76, 33.04], [-8.98, 11.51, 32.98], [-6.3, 7.09, 32.19], [-8.05, 13.45, 31.94], [-7.59, 9.32, 31.77], [-4.95, 9.38, 31.44], [-5.64, 12.02, 30.53], [-3.19, 9.17, 30.83], [-9.09, 10.24, 29.69], [-4.07, 6.95, 30.26], [-4.35, 11.44, 29.44], [-7.02, 11.72, 28.77], [-7.62, 8.5, 26.24], [-8.8, 11.53, 28.29], [-3.54, 10.25, 26.76], [-8.97, 10.63, 24.93], [-5.5, 11.17, 25.21], [-5.09, 8.1, 25.68], [-3.23, 8.42, 26.25]], "largest_force_eV_per_A": 0.072}, "notes_on_the_results": {"warnings": ["The joined cell has rearranged, moving an atom of F in GeF₂ by 4.0 Å, and another search could end elsewhere."]}, "run_times": ["structure search with the learned potential PET-MAD and D3 (234 atoms): 1,115 s on 16 vCPUs (AMD EPYC).", "r²SCAN+rVV10 potentials and edges of a bulk crystal in our DFT code, 2 runs (6 to 12 atoms): 4 to 6 s each on 16 vCPUs (AMD EPYC).", "HSE06 band edges of a bulk crystal in our DFT code, 2 runs (6 to 12 atoms): 6 to 11 s each on 16 vCPUs (AMD EPYC).", "r²SCAN+rVV10 relaxation of a slab in our DFT code, 5 runs (108 to 234 atoms): 104 to 3,505 s each on 16 vCPUs (AMD EPYC).", "r²SCAN+rVV10 single point of a slab in our DFT code, 3 runs (108 to 234 atoms): 62 to 410 s each on 16 vCPUs (AMD EPYC)."]}